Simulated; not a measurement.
{"series": "Pairs of B on a site of Ga with a defect on a site of Ga in wurtzite GaN, at the charge 0", "what_changes": "the partner", "about": "These values are gathered from the members' own records, and the series may have further members that aren't given here. A pair of members is compared in the methods that have both. The methods disagree on it if two put it in opposite orders, each by more than any stated margin, and it's otherwise too close to tell if one is within that margin. Signs are counted likewise. A percentage is null where the mean size is within the margin. Agreement between methods doesn't show that they're right.", "quantities": [{"quantity": "the relaxation volume, in Å³", "methods_and_checks": ["Plane-wave PAW DFT, from supercells' stresses, with each method on its own lattice. Against measurements, and as a share of their mean size, HSE06 missed the volumes of 12 dopants in Si, Ge, GaAs and diamond by 20% on average, the pressure shifts of 16 levels in Si, Ge, GaAs and InP by 19%, and the traceless dipoles of 6 defects in Si and diamond by 26%, with every clear sign right. Most of those levels' shifts are largely the band's own. No other host was checked, and so no oxide or nitride."], "members": [{"member": "B on a site of Ga", "note": "In the search this pair lay above its separated parts at every Fermi level, so it isn't bound, and would last only while they can't move.", "HSE06": -26.4, "DD-r²SCAN": -25.4, "r²SCAN": -25.8}, {"member": "Be on a site of Ga", "HSE06": -16.1, "DD-r²SCAN": -15.5, "r²SCAN": -16.0}, {"member": "Ca on a site of Ga", "HSE06": 5.0, "DD-r²SCAN": 5.2, "r²SCAN": 4.7}, {"member": "Cd on a site of Ga", "HSE06": -4.5, "DD-r²SCAN": -4.0, "HSEsol": -4.7}, {"member": "Fe on a site of Ga", "HSE06": -12.6, "DD-r²SCAN": -11.9, "r²SCAN": -12.4}, {"member": "In on a site of Ga", "HSE06": -6.4, "DD-r²SCAN": -5.9, "r²SCAN": -5.9}, {"member": "Mg on a site of Ga", "HSE06": -3.6, "DD-r²SCAN": -3.4, "r²SCAN": -3.9}, {"member": "Mn on a site of Ga", "HSE06": -12.4, "DD-r²SCAN": -11.6, "r²SCAN": -12.1}, {"member": "Sc on a site of Ga", "HSE06": -7.9, "DD-r²SCAN": -7.3, "r²SCAN": -7.6}, {"member": "Zn on a site of Ga", "HSE06": -4.8, "DD-r²SCAN": -4.7, "r²SCAN": -5.4}, {"member": "a vacancy of Ga", "HSE06": -9.8, "DD-r²SCAN": -9.3, "r²SCAN": -10.4}], "agreement": {"margin": 0.7, "all methods": {"on_each_member's_sign": {"agree": 11, "disagree": 0}, "on_each_pair's_order": {"agree": 51, "disagree": 0, "too_close_to_tell": 4}}, "DD-r²SCAN against HSE06": {"on_each_member's_sign": {"agree": 11, "disagree": 0}, "on_each_pair's_order": {"agree": 52, "disagree": 0, "too_close_to_tell": 3}, "mean_difference": 0.518, "mean_absolute_difference_as_percent_of_the_mean_size": 5.2, "mean_absolute_difference_in_changes_between_members_as_percent_of_their_mean_size": 3.5}, "r²SCAN against HSE06": {"on_each_member's_sign": {"agree": 10, "disagree": 0}, "on_each_pair's_order": {"agree": 43, "disagree": 0, "too_close_to_tell": 2}, "mean_difference": 0.02, "mean_absolute_difference_as_percent_of_the_mean_size": 3.6, "mean_absolute_difference_in_changes_between_members_as_percent_of_their_mean_size": 5.5}}}]}